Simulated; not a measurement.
{"subject": "Segregation of H to the Σ11 (113)[1-10] symmetric tilt boundary of Rh (fcc)", "series": ["Guests at the Σ11 (113)[1-10] symmetric tilt boundary of Rh (fcc), in which the guest changes", "H at the grain boundaries of Rh (fcc), in which the boundary changes", "H at the Σ11 (113)[1-10] symmetric tilt boundary of fcc metals, in which the host changes"], "method": "Plane-wave PAW r²SCAN, at a cutoff of 510 eV, with no spin–orbit coupling, zero-point energy or entropy. The periodic cell has 168 sites and one guest for every 0.84 nm² of the boundary, 8.9 Å from its images. Its size is fixed, and its second boundary, whose atoms are held, is 13.9 Å away. The learned potential PET-MAD proposed forms at the boundary from 46 starts. r²SCAN relaxed 8 of those forms, mostly the likeliest to be lowest. The perfect crystal, in a cell of 108 sites, was searched likewise. The starts had the guest both on sites and in holes, and an atom that it replaces goes to the perfect crystal. A guest beside a vacancy wasn't tried, and a large one may lie lower there. Relaxations ran to 0.015 eV/Å, looser than the program's default, on 5 k-points with a Gaussian smearing of 0.25 eV. Each energy is a single point on 24 k-points, at a smearing of 0.15 eV, with a search for lower electronic states, extrapolated to no smearing. In those the program solves a few k-points and interpolates to the rest, which isn't its default, and the search's trials take a coarser mesh. The other cells' meshes are about as dense. The other methods are such single points on r²SCAN's lowest structures, scaled to their own volume of Rh: PBEsol (480 eV, lengths × 0.9943) and RPBE (480 eV, lengths × 1.0142). Neighbours are an element's atoms up to 1.25 times as far as its nearest. A segregation energy is a form's energy less that of the guest's lowest form in the perfect crystal, so a negative one means that the boundary binds it. Whether the guest would dissolve or precipitate isn't tested.", "known_errors": "In our tests on 14 cases in metals, twice the area moved the lowest segregation energy by 0.04 eV on average (6% of the mean size, and at most 0.20 eV), and the change in the work of separation by 0.05 eV on average (5% of the mean size, and at most 0.39 eV). Harder searches on other potentials found a form over 0.05 eV lower, in the bulk or at the boundary, in none of 40 random cases, and on the faces in 1 of 40.", "lab_check": "This sort missed its lab check, of segregation energies in metals. Differences between guests' enthalpies in one metal were off by 0.43 eV, or 139% of their measured size. The median of three of our higher-energy boundaries stood for a polycrystal. Ours is the lowest site's energy at 0 K, while a measurement is made hot, and averages over many sites.", "clean_boundary": {"method": "r²SCAN", "crystal": "fcc", "sigma": 11, "disorientation_deg": 50.48, "energy_J_m2": 0.515, "excess_volume_A": 0.12, "work_of_separation_J_m2": 4.86, "roomiest_hole_radius_A": 2.05, "roomiest_hole_radius_in_the_bulk_A": 1.9, "repeat_in_coincidence_cells": 1, "found_by": "A search of 3,020 trials on interatomic potentials, ranked by the learned PET-MAD, varied the grains' slide, the boundary's number of atoms and its repeat, at the crystal's composition. r²SCAN relaxed the lowest candidates, and this is the lowest of those that ended soundly, or the simplest that ties with it."}, "in_the_perfect_crystal": [{"form": "interstitial", "r²SCAN": {"nearest_site_of_the_clean_cell_A": 1.9, "guest_to_neighbours_A": {"Rh": [1.94, 1.94, 1.94, 1.94, 1.94, 1.94]}, "guest_Voronoi_volume_A3": 7.3, "largest_move_of_the_host_A": 0.04, "guest_Bader_charge_e": -0.1}}, {"form": "interstitial", "r²SCAN": {"nearest_site_of_the_clean_cell_A": 1.64, "guest_to_neighbours_A": {"Rh": [1.74, 1.74, 1.74, 1.74]}, "guest_Voronoi_volume_A3": 8.3, "largest_move_of_the_host_A": 0.1, "guest_Bader_charge_e": -0.18, "above_the_lowest_eV": 0.24}}], "at_the_boundary": [{"form": "interstitial, 0.6 Å from the plane", "such_places_per_nm2": 16.7, "r²SCAN": {"nearest_site_of_the_clean_cell_A": 1.83, "guest_to_neighbours_A": {"Rh": [1.87, 1.88, 1.92, 2.02, 2.02]}, "guest_Voronoi_volume_A3": 8.3, "largest_move_of_the_host_A": 0.05, "guest_Bader_charge_e": -0.09, "segregation_energy_eV": -0.17}}, {"form": "interstitial, on the plane", "such_places_per_nm2": 16.7, "r²SCAN": {"nearest_site_of_the_clean_cell_A": 1.74, "guest_to_neighbours_A": {"Rh": [1.78, 1.87, 1.87]}, "guest_Voronoi_volume_A3": 8.5, "largest_move_of_the_host_A": 0.05, "guest_Bader_charge_e": -0.08, "segregation_energy_eV": -0.14}}, {"form": "interstitial, on the plane", "such_places_per_nm2": 8.35, "r²SCAN": {"nearest_site_of_the_clean_cell_A": 1.85, "guest_to_neighbours_A": {"Rh": [1.89, 1.89, 1.89, 1.89, 1.97]}, "guest_Voronoi_volume_A3": 8.3, "largest_move_of_the_host_A": 0.05, "guest_Bader_charge_e": -0.14, "segregation_energy_eV": -0.13}}, {"form": "interstitial, 1.6 Å from the plane", "such_places_per_nm2": 16.7, "r²SCAN": {"nearest_site_of_the_clean_cell_A": 1.81, "guest_to_neighbours_A": {"Rh": [1.86, 1.93, 1.93, 1.94, 1.94, 2.09]}, "guest_Voronoi_volume_A3": 7.4, "largest_move_of_the_host_A": 0.06, "guest_Bader_charge_e": -0.11, "segregation_energy_eV": -0.02}}, {"form": "interstitial, 3.0 Å from the plane", "such_places_per_nm2": 16.7, "r²SCAN": {"nearest_site_of_the_clean_cell_A": 1.84, "guest_to_neighbours_A": {"Rh": [1.88, 1.93, 1.93, 1.96, 1.96, 1.96]}, "guest_Voronoi_volume_A3": 7.3, "largest_move_of_the_host_A": 0.05, "guest_Bader_charge_e": -0.1, "segregation_energy_eV": 0.02}}, {"form": "interstitial, 0.9 Å from the plane", "such_places_per_nm2": 16.7, "r²SCAN": {"nearest_site_of_the_clean_cell_A": 1.64, "guest_to_neighbours_A": {"Rh": [1.74, 1.75, 1.76, 1.8]}, "guest_Voronoi_volume_A3": 8.4, "largest_move_of_the_host_A": 0.11, "guest_Bader_charge_e": -0.17, "segregation_energy_eV": 0.09}}], "lowest_form": {"segregation_energy_eV": {"r²SCAN": -0.17, "PBEsol": -0.18, "RPBE": -0.15}, "agreement": "The methods agree on the sign. In r²SCAN, PBEsol and RPBE the boundary binds the guest. They span 0.03 eV, or 17% of the largest."}, "cohesion": {"method": "The cell is parted at the weakest cut that was found for the clean boundary (others may be as weak) by 13 Å of vacuum, with a dipole correction, and relaxed. The change in the work of separation is the guest's energy on the faces less that in its lowest form at the boundary (Rice and Wang's measure), so a positive one strengthens it and a negative one embrittles it. This is ideal brittle parting, with no plasticity, and it matters only as far as the guest gathers there. r²SCAN relaxed 8 of the potential's forms on the faces.", "lab_check": "This sort passed its lab check, of the sign of a guest's effect on cohesion in metals. Most of those measurements are loose, and the size of the change is unchecked.", "with_the_guest_in_its_lowest_form_on_or_just_under_either_face": {"form": "added, 1.1 Å beyond the outermost plane of a face", "r²SCAN": {"guest_to_neighbours_A": {"Rh": [1.75, 1.75]}, "largest_move_of_the_host_A": 0.05, "guest_Bader_charge_e": -0.2, "change_in_work_function_eV": 0.13, "segregation_energy_eV": -0.91}, "change_in_work_of_separation_eV_per_guest": {"r²SCAN": -0.74, "PBEsol": -0.63, "RPBE": -0.64}, "at_this_coverage": {"r²SCAN": {"J_m2": -0.14, "percent_of_the_clean_work": -2.9}}, "agreement": "The methods agree on the sign. In r²SCAN, PBEsol and RPBE it lowers the work of separation of the boundary. They span 0.11 eV, or 15% of the largest."}, "with_the_guest_left_where_that_cut_finds_it": {"form": "added, 1.1 Å beyond the outermost plane of a face", "r²SCAN": {"guest_to_neighbours_A": {"Rh": [1.75, 1.76]}, "largest_move_of_the_host_A": 0.05, "guest_Bader_charge_e": -0.2, "change_in_work_function_eV": 0.14, "segregation_energy_eV": -0.91}, "change_in_work_of_separation_eV_per_guest": {"r²SCAN": -0.74, "PBEsol": -0.63, "RPBE": -0.64}, "at_this_coverage": {"r²SCAN": {"J_m2": -0.14, "percent_of_the_clean_work": -2.9}}, "agreement": "The methods agree on the sign. In r²SCAN, PBEsol and RPBE it lowers the work of this parting, which isn't the easiest. They span 0.11 eV, or 15% of the largest."}}, "structure": {"about": "The lowest form at the boundary, relaxed in r²SCAN, in Å, from the guest outwards. The boundary is normal to z.", "cell": [[9.406, 4.457, 0.0], [0.0, 8.913, 0.0], [0.0, 0.0, 27.75]], "atoms": "H 0.00 0.00 0.00; Rh -1.36 1.13 -0.60; Rh 1.37 1.13 -0.60; Rh 0.01 0.72 1.78; Rh -1.36 -1.33 0.68; Rh 1.36 -1.33 0.68; Rh -1.35 -1.32 -1.87; Rh 1.35 -1.32 -1.87; Rh 0.00 0.71 -2.93; Rh 0.00 3.16 0.68; Rh -2.70 0.71 1.75; Rh 2.70 0.71 1.75; Rh 0.00 -3.34 -0.59; Rh 0.00 -1.73 2.93; Rh 0.00 3.16 -1.85; Rh -2.69 0.71 -2.92; Rh 2.70 0.71 -2.92; Rh -2.68 3.15 0.68; Rh 2.69 3.15 0.68; Rh -1.34 2.73 2.93; Rh -4.03 1.12 -0.59; Rh 1.35 2.73 2.93; Rh 4.04 1.12 -0.59; Rh -4.03 -1.30 0.68; Rh -1.34 0.30 4.07; Rh 4.04 -1.31 0.68; Rh 1.35 0.30 4.07; Rh -2.69 -3.34 -0.59; Rh -2.69 -1.73 2.93; Rh 2.69 -1.73 2.93; Rh -1.34 -3.75 1.75; Rh 1.35 -3.75 1.75; Rh 0.00 -1.73 -4.10; Rh -2.69 3.15 -1.85; Rh 2.69 3.15 -1.85; Rh -4.03 -1.30 -1.85; Rh 4.03 -1.30 -1.85; Rh -1.34 -3.75 -2.92; Rh 1.35 -3.75 -2.92; Rh -1.34 2.73 -4.09; Rh 1.35 2.73 -4.09; Rh -2.69 -1.72 -4.10; Rh 2.69 -1.72 -4.10; Rh -1.34 0.31 -5.23; Rh 1.35 0.31 -5.23; Rh 4.04 2.73 2.93; Rh 0.01 2.33 5.21; Rh -4.03 0.31 4.07; Rh 4.04 0.31 4.07; Rh -4.03 -3.74 1.74; Rh -1.34 -2.12 5.21; Rh 1.35 -2.12 5.21; Rh 0.00 -4.15 4.07; Rh 2.69 5.58 -0.59; Rh -4.03 -3.74 -2.91; Rh -2.68 2.33 5.21; Rh 2.69 2.33 5.21; Rh 0.00 -0.10 6.36; Rh 4.04 2.73 -4.09; Rh -2.68 -4.15 4.07; Rh -4.03 0.31 -5.23; Rh 4.04 0.31 -5.23; Rh 0.00 -4.15 -5.24; Rh 4.03 5.17 1.74; Rh 0.01 2.33 -6.38; Rh 2.69 4.76 4.07; Rh -1.34 -2.13 -6.38; Rh 1.35 -2.13 -6.38; Rh -2.68 -0.10 6.36; Rh 2.69 -0.10 6.36; Rh -4.03 -2.12 5.21; Rh 4.04 -2.12 5.21; Rh 4.04 5.17 -2.91; Rh -2.68 -4.15 -5.23; Rh -2.68 2.33 -6.38; Rh 2.69 2.33 -6.38; Rh 0.00 -0.10 -7.52; Rh 2.69 4.76 -5.23; Rh 1.35 4.36 6.36; Rh -4.03 -2.12 -6.38; Rh 4.04 -2.12 -6.38; Rh -1.34 1.92 7.50; Rh 1.35 1.92 7.50; Rh 0.00 -2.53 7.50; Rh -1.34 -4.56 6.36; Rh -4.03 -6.18 2.93; Rh -2.68 -0.10 -7.52; Rh 2.69 -0.10 -7.52; Rh -2.68 -2.53 7.50; Rh 2.69 -2.53 7.50; Rh -4.03 -6.18 -4.09; Rh 4.04 4.36 6.36; Rh -4.03 1.92 7.50; Rh 4.03 1.92 7.50; Rh -1.34 -0.51 8.65; Rh 1.35 -0.51 8.65; Rh -4.03 -4.56 6.36; Rh 1.35 4.36 -7.52; Rh -1.34 -4.56 -7.52; Rh -1.34 1.92 -8.67; Rh 1.35 1.92 -8.67; Rh 0.00 -2.53 -8.67; Rh -2.68 -2.53 -8.67; Rh 2.69 -2.53 -8.67; Rh 0.00 3.95 8.65; Rh -4.03 -0.51 8.65; Rh 4.04 -0.51 8.65; Rh 4.04 4.36 -7.52; Rh -4.03 -4.56 -7.52; Rh -4.03 1.92 -8.67; Rh 4.03 1.92 -8.67; Rh 2.69 3.95 8.65; Rh 0.01 1.52 9.79; Rh -1.34 -0.51 -9.81; Rh 1.35 -0.51 -9.81; Rh -2.68 1.52 9.79; Rh 2.69 1.52 9.79; Rh -1.34 -2.93 9.79; Rh 1.35 -2.93 9.79; Rh -2.68 -4.96 8.65; Rh 0.00 3.95 -9.81; Rh -4.03 -0.51 -9.82; Rh 4.04 -0.51 -9.82; Rh 2.69 3.95 -9.82; Rh -4.03 -2.93 9.79; Rh 0.00 -0.91 10.97; Rh 0.01 1.52 -10.95; Rh -2.68 -4.97 -9.82; Rh -2.68 -0.91 10.97; Rh 2.69 -0.91 10.97; Rh -2.68 1.52 -10.95; Rh 2.69 1.52 -10.95; Rh -1.34 -2.93 -10.95; Rh 1.35 -2.93 -10.95; Rh -1.34 3.54 10.97; Rh 1.35 3.54 10.97; Rh -4.03 -2.93 -10.95; Rh -1.34 1.10 12.03; Rh 1.35 1.10 12.03; Rh 4.04 5.98 9.79; Rh 0.00 -0.91 -12.13; Rh 4.04 3.54 10.97; Rh -2.68 -0.91 -12.13; Rh 2.69 -0.91 -12.13; Rh 0.01 -3.35 12.03; Rh -1.34 3.54 -12.13; Rh 1.35 3.54 -12.13; Rh -4.03 1.10 12.03; Rh 4.04 1.10 12.03; Rh -2.68 -3.35 12.03; Rh -4.03 -5.37 10.97; Rh 4.04 5.98 -10.95; Rh 4.04 3.54 -12.13; Rh -1.34 1.10 -13.19; Rh 1.35 1.10 -13.19; Rh -1.34 -1.32 13.29; Rh 1.35 -1.32 13.29; Rh 2.69 5.56 12.03; Rh 0.01 -3.35 -13.19; Rh 0.01 3.13 13.29; Rh -4.03 1.10 -13.19; Rh 4.04 1.10 -13.19; Rh -4.03 -5.37 -12.13; Rh -2.68 -3.35 -13.19; Rh -2.68 3.13 13.29; Rh 2.69 3.13 13.29; Rh -4.03 -1.32 13.29; Rh 4.04 -1.32 13.29; Rh 2.69 5.56 -13.19"}, "run_times": ["relaxations with the learned potential PET-MAD, which propose the guest's sites, 3 runs (108 to 168 atoms): 84 to 228 s each on 16 vCPUs (AMD EPYC).", "r²SCAN relaxation, 4 runs (108 to 109 atoms): 135 to 240 s each on 8 vCPUs (AMD EPYC).", "r²SCAN single point, with a search for lower electronic states, in the DFT code, 9 runs (108 to 169 atoms): 35 to 333 s each on one H200.", "r²SCAN single point, with a search for lower electronic states, in the DFT code, 5 runs (109 to 169 atoms): 37 to 313 s each on one H100.", "PBEsol stresses of the perfect crystal, for its lattice, in the DFT code (1 atoms): 6 s on 16 vCPUs (AMD EPYC).", "PBEsol single point, with a search for lower electronic states, in the DFT code, 3 runs (108 to 168 atoms): 25 to 40 s each on one H100.", "RPBE stresses of the perfect crystal, for its lattice, in the DFT code (1 atoms): 5 s on 16 vCPUs (AMD EPYC).", "RPBE single point, with a search for lower electronic states, in the DFT code, 6 runs (108 to 169 atoms): 22 to 55 s each on one H200.", "r²SCAN relaxation, 12 runs (168 to 169 atoms): 13 to 31 s each on one H100.", "r²SCAN relaxation, 8 runs (168 to 169 atoms): 13 to 32 s each on one H200.", "PBEsol single point, with a search for lower electronic states, in the DFT code, 4 runs (168 to 169 atoms): 39 to 51 s each on one H200.", "RPBE single point, with a search for lower electronic states, in the DFT code (169 atoms): 69 s on one H100."]}